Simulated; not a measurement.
{"title": "A radical breaks one of a surface atom's bonds (the etchant: H; the surface: α-cristobalite SiO₂(101) with 4.9 single silanols per nm²; the site: 1; the bond: to *O (a back bond); the atom's end groups: F; the atom's bonds to the solid: 3; the atom that the radical attacks: its neighbour; the atom's replaced neighbours: 2 NH)", "sort": "a radical breaks one of a surface atom's bonds", "series": [{"series": "A radical breaks one of a surface atom's bonds (the etchant: H; the surface: α-cristobalite SiO₂(101) with 4.9 single silanols per nm²; the site: 1; the atom's end groups: F; the atom's bonds to the solid: 3; the atom that the radical attacks: its neighbour; the atom's replaced neighbours: 2 NH; the kind of bond: one to the solid)", "what_changes": "the bond", "here": "to *O (a back bond)"}, {"series": "A radical breaks one of a surface atom's bonds (the etchant: H; the surface: α-cristobalite SiO₂(101) with 4.9 single silanols per nm²; the site: 1; the bond: to *O (a back bond); the atom's end groups: F; the atom's bonds to the solid: 3; the atom's replaced neighbours: 2 NH)", "what_changes": "the atom that the radical attacks", "here": "its neighbour"}, {"series": "A radical breaks one of a surface atom's bonds (the etchant: H; the surface: α-cristobalite SiO₂(101) with 4.9 single silanols per nm²; the site: 1; the atom's end groups: F; the atom's bonds to the solid: 3; the atom that the radical attacks: its neighbour; the kind of bond: one to the solid)", "what_changes": "the atom's replaced neighbours, and where an atom has unlike bonds the one that breaks", "here": "2 NH, bond to *O (a back bond)"}], "method": "The structures were to be converged with r²SCAN+rVV10 on a slab, in VASP 6.6.1, after any search for them with a learned potential.", "no_result": "It reacted in another way first. Nor did the potential find a product that holds together.", "run_times": ["relaxations with the learned potential PET-MAD and D3(BJ) (113 atoms): 74 s on 8 vCPUs (Intel Xeon).", "r²SCAN+rVV10 relaxation in VASP, with the learned potential PET-MAD choosing the steps (113 atoms): 506 s on 16 vCPUs (AMD EPYC).", "r²SCAN+rVV10 single point in VASP, after a rough start in RPBE, 3 runs (113 to 114 atoms): 357 to 417 s each on 32 vCPUs (AMD EPYC).", "search for the step's paths with the learned potential PET-MAD and D3(BJ) (114 atoms): 8,975 s on 16 vCPUs (AMD EPYC).", "starts for a second search with the learned potential PET-MAD and D3(BJ) (114 atoms): 204 s on 8 vCPUs (Intel Xeon).", "searches for saddles and their ends with a learned potential, and not DFT (114 atoms): 39 s on one shared H100.", "single points on a second search's paths with the learned potential PET-MAD and D3(BJ) (114 atoms): 55 s on 4 vCPUs (AMD EPYC).", "r²SCAN+rVV10 relaxation in VASP, with the learned potential PET-MAD choosing the steps, 2 runs (113 to 114 atoms): 308 to 1,607 s each on 32 vCPUs (Intel Xeon).", "r²SCAN+rVV10 relaxation of a molecule in VASP, with the learned potential PET-MAD choosing the steps (1 atoms): 103 s on 8 vCPUs (AMD EPYC).", "r²SCAN+rVV10 single point of a molecule in VASP, after a rough start in RPBE (1 atoms): 146 s on 8 vCPUs (AMD EPYC).", "r²SCAN+rVV10 search for saddles and their ends in VASP, with the learned potential PET-MAD choosing the steps (114 atoms): 33,884 s on 32 vCPUs (Intel Xeon).", "search for the lowest product with the learned potential PET-MAD and D3(BJ) (114 atoms): 214 s on 16 vCPUs (AMD EPYC).", "search for open lines to the bond with the learned potential PET-MAD and D3(BJ) (114 atoms): 387 s on 16 vCPUs (AMD EPYC).", "r²SCAN+rVV10 search for a direct attack in VASP, with the learned potential PET-MAD choosing the steps, 5 runs (114 atoms): 5,965 to 10,468 s each on 32 vCPUs (AMD EPYC, Intel Xeon)."]}